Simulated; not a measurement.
{"material": "amorphous Ta₄₀Si₃₉Y₁₂Ti₉ oxide", "family": "silicate, aluminate and oxynitride glasses", "design": {"Al": 0, "Mg": 0, "Sr": 0, "La": 0, "Y": 12, "Sc": 0, "Ta": 40, "Ti": 9, "nitrogen": 0}, "nominal_atomic_percent": {"Ta": 12.74, "Si": 12.42, "Y": 3.82, "Ti": 2.87, "O": 68.15}, "method": "One small cell of this glass, which a learned potential quenched from the melt. r²SCAN in the DFT code relaxed the atoms without spin, in a cell whose volume the potential had set, and HSE06 was run on the result. A gap lies between a cell's highest filled and lowest empty levels at Γ, so tail and defect states count. The formation energy is from the elements' crystals and O₂ and N₂ molecules, with no correction. The quench is many orders of magnitude faster than any real melt's, and the glass has no hydrogen or pores, so a deposited film may be denser or lighter. This composition may crystallise or unmix when it is really melted.", "check_against_measurements": "None of these values has been checked against measurements.", "atoms_in_the_cell": {"O": 56, "Si": 10, "Ta": 11, "Ti": 2, "Y": 3}, "shows_crystalline_order": false, "formation_energy_ev_per_atom": -3.039, "r2scan_gap_ev": 3.294, "hse06_gap_ev": 4.512, "relaxation": {"converged": true, "steps": 9, "energy_change_ev": -0.253, "largest_force_left_ev_per_angstrom": 0.058}, "structure_from_the_learned_potential": {"cubic_cell_side_angstrom": 10.699, "positions_angstrom": {"O": [[2.669, 4.502, 2.574], [3.611, 0.925, 6.066], [7.062, 8.401, 7.439], [0.768, 2.11, 2.942], [9.636, 9.367, 0.115], [1.098, 8.101, 1.158], [2.172, 5.733, 5.441], [4.991, 7.402, 9.162], [2.116, 7.166, 3.158], [8.923, 4.355, 8.609], [4.922, 3.295, 1.056], [10.237, 3.75, 5.906], [6.41, 5.498, 1.637], [9.696, 1.166, 1.095], [2.296, 2.64, 4.85], [9.309, 9.287, 5.57], [1.89, 0.659, 9.072], [8.971, 7.429, 2.2], [0.212, 9.009, 3.486], [1.13, 2.466, 0.387], [10.379, 6.794, 10.318], [7.37, 6.196, 9.693], [7.318, 3.16, 7.012], [4.015, 5.945, 0.732], [1.091, 8.807, 9.372], [5.84, 1.934, 9.673], [3.547, 8.928, 1.579], [5.653, 10.176, 8.782], [2.801, 0.361, 3.559], [3.199, 8.922, 4.447], [5.988, 8.214, 0.962], [8.373, 10.074, 2.387], [5.983, 1.243, 4.774], [4.326, 7.306, 6.42], [5.133, 0.022, 0.622], [7.582, 0.17, 10.571], [10.474, 2.321, 8.486], [1.261, 10.65, 1.604], [10.466, 5.123, 2.612], [0.533, 0.536, 4.976], [8.241, 7.201, 4.618], [0.997, 4.635, 9.258], [9.837, 6.823, 7.481], [7.685, 3.895, 4.37], [4.61, 3.381, 6.263], [5.36, 9.576, 6.011], [3.146, 9.336, 7.867], [5.148, 3.574, 3.709], [5.562, 4.499, 9.444], [9.205, 1.023, 6.5], [7.249, 5.853, 6.865], [5.445, 9.868, 3.096], [3.383, 3.039, 9.68], [2.216, 2.88, 7.367], [0.557, 10.027, 7.223], [4.698, 6.176, 3.722]], "Si": [[3.259, 2.493, 6.232], [10.257, 10.55, 6.088], [5.078, 9.429, 1.578], [0.566, 1.4, 1.443], [4.9, 3.157, 10.152], [0.156, 8.36, 10.586], [1.717, 9.912, 8.37], [6.06, 0.374, 10.042], [8.797, 10.545, 0.856], [1.623, 1.327, 4.105]], "Ta": [[2.017, 9.131, 2.69], [4.581, 10.547, 4.705], [4.535, 4.718, 2.324], [4.959, 8.681, 7.739], [1.6, 2.566, 9.187], [3.39, 6.966, 4.802], [9.099, 8.693, 3.487], [8.289, 7.421, 6.551], [6.237, 3.046, 5.185], [5.745, 6.561, 0.038], [9.274, 2.834, 7.136]], "Ti": [[7.118, 4.899, 8.408], [10.291, 5.637, 8.895]], "Y": [[0.954, 4.404, 4.26], [1.43, 5.886, 1.343], [8.289, 5.476, 2.922]]}}, "structure_relaxed_by_dft": {"cubic_cell_side_angstrom": 10.699, "positions_angstrom": {"O": [[2.632, 4.544, 2.627], [3.629, 0.888, 6.037], [7.088, 8.406, 7.48], [0.752, 2.09, 2.916], [9.639, 9.369, 0.087], [1.111, 8.115, 1.175], [2.169, 5.754, 5.435], [5.028, 7.397, 9.173], [2.11, 7.204, 3.184], [8.928, 4.377, 8.598], [4.808, 3.321, 1.036], [10.194, 3.716, 5.969], [6.442, 5.475, 1.62], [9.689, 1.192, 1.059], [2.318, 2.598, 4.795], [9.316, 9.251, 5.582], [1.901, 0.675, 9.029], [9.048, 7.413, 2.201], [0.186, 9.029, 3.491], [1.156, 2.425, 0.347], [10.443, 6.785, 10.337], [7.409, 6.223, 9.67], [7.294, 3.13, 7.022], [4.031, 5.994, 0.771], [1.111, 8.826, 9.379], [5.809, 1.958, 9.677], [3.563, 8.98, 1.605], [5.626, 10.165, 8.821], [2.785, 0.33, 3.523], [3.221, 8.928, 4.473], [5.984, 8.197, 0.985], [8.364, 10.059, 2.324], [6.037, 1.251, 4.77], [4.373, 7.305, 6.433], [5.191, 0.042, 0.664], [7.609, 0.218, 10.504], [10.417, 2.283, 8.542], [1.238, 10.628, 1.56], [10.447, 5.111, 2.749], [0.531, 0.524, 4.961], [8.172, 7.232, 4.587], [0.933, 4.614, 9.119], [9.839, 6.859, 7.454], [7.67, 3.891, 4.379], [4.583, 3.353, 6.244], [5.409, 9.572, 6.002], [3.158, 9.314, 7.883], [5.155, 3.598, 3.713], [5.591, 4.546, 9.513], [9.226, 0.985, 6.5], [7.286, 5.871, 6.851], [5.48, 9.833, 3.121], [3.372, 3.088, 9.587], [2.151, 2.797, 7.293], [0.591, 10.001, 7.198], [4.681, 6.213, 3.689]], "Si": [[3.246, 2.449, 6.2], [10.271, 10.515, 6.074], [5.108, 9.436, 1.598], [0.567, 1.38, 1.417], [4.868, 3.197, 10.129], [0.176, 8.373, 10.59], [1.729, 9.916, 8.358], [6.06, 0.402, 10.049], [8.804, 10.559, 0.813], [1.61, 1.302, 4.063]], "Ta": [[2.039, 9.138, 2.696], [4.606, 10.518, 4.72], [4.494, 4.692, 2.348], [4.968, 8.663, 7.767], [1.574, 2.574, 9.141], [3.419, 6.96, 4.822], [9.088, 8.7, 3.452], [8.291, 7.469, 6.531], [6.243, 3.028, 5.208], [5.731, 6.529, 0.087], [9.236, 2.772, 7.172]], "Ti": [[7.134, 4.964, 8.428], [10.268, 5.68, 8.862]], "Y": [[0.955, 4.36, 4.368], [1.35, 5.937, 1.482], [8.257, 5.482, 2.984]]}}, "run_times": ["a learned potential's quench at 7 K/ps in LAMMPS, 4 melts to a run, 4 runs (398 to 399 atoms): 3,867 to 3,957 s each on 4 vCPUs (AMD EPYC).", "a learned potential's quench of 6 small cells in LAMMPS (82 atoms): 170 s on 4 vCPUs (AMD EPYC).", "r²SCAN relaxation, 6 runs (78 to 82 atoms): 47 to 307 s each on 16 vCPUs (AMD EPYC, Intel Xeon).", "r²SCAN single point, 6 runs (78 to 82 atoms): 8 to 27 s each on 16 vCPUs (AMD EPYC, Intel Xeon).", "HSE06 single point, 6 runs (78 to 82 atoms): 16 to 41 s each on 16 vCPUs (AMD EPYC, Intel Xeon)."]}